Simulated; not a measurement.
{"film": "amorphous In–Ga–Zn oxide (In:Ga:Zn = 10:1:1)", "defect": "a doubly ionised oxygen vacancy", "series": "Oxygen vacancies in whole cells of amorphous In–Ga–Zn oxides, from film to film", "method": "Plane-wave PAW DFT in our DFT code, at the one k-point (¼, ¼, ¼) and at the film's own fixed lattice. r²SCAN found the structures, with the middle of a smooth cutoff at 330 eV in the searches and then at 540 eV. HSE06, DD-PBE0 and HISS are single points at those structures, at 510 eV. DD-PBE0 has 1/ε∞ = 0.25 of exact exchange, by the film's calculated ε∞, and HISS is a double range-separated hybrid. An even number of electrons was relaxed without spin, and then tested for a lower magnetic state in r²SCAN, but not in the hybrids. \"HSE06, relaxed\" has each structure converged again in HSE06. The search alone was at the k-point (½, ½, ½). A site is named by the metals about its O in the perfect film. A vacancy's site is the O's place that is left over when all O are matched to those by the least movement. The vacancy was relaxed at every O, and again with each near O halfway into it. Further starts came from a learned potential, which relaxed nine hard shakes at every O, and annealed the 16 lowest sites for 16 ps at up to 900 K. The neutral vacancy was relaxed at every O and about the lowest ionised forms, with metals drawn together, but had no anneal of its own, which may raise the level. A neutral form counts only if it keeps its electrons, though one that gives them to the conduction band may lie lower. A minimum or a hop wasn't kept if its atoms that move over 0.5 Å (16 or more, for a neutral form) form a chain across the cell, and so join their own images. A glass can relax for good when it's disturbed. So at low or limiting minima the defect was undone and the film relaxed, and any gain of over 0.05 eV was added back there, and at each minimum that is nearer to that film than to the first. That test can miss a gain, so a low site may still owe some of its depth to one. It can also find a gain that a form hadn't taken, which puts that form too high. A vacancy's O was put back in its own place and in other holes, 24 of them for the lowest sites. Hops between those minima were then tried in rounds, the likeliest to carry the flow first, by nudged elastic bands, and each saddle was converged and relaxed down both sides. It gets the lesser of their gains, and lies no lower than either. A converged elastic band also joins its own ends, at its top, and a low one that failed to was run longer, with twice the images. A band can step over a narrow saddle or a gain, or pass through a minimum or a hop that spans the cell, and so may join its ends too low. A minimum's chain across the cell was counted from the first film. But once the search had ended, up to two refused minima of charge +2 were tested further, if they lay over 0.05 eV under the lowest and had no chain as counted from a film that had relaxed for good. Each was kept if it stayed that low after more tests for a gain, and also after allowing for its change against plain vacancies in a cell four times as large. A gain that those tests found was also added back at any kept minimum that is nearer to its film than to every earlier one. The long-range barrier is the top of the lowest way that was found from a site to its own periodic image, over the cell's lowest site, without the zero-point energy. The diffusivity D is that of one defect in equilibrium on the whole periodic network, as the mean of three axes. The search aims at the lowest way in any direction, so D is often that of one channel, which repeats from cell to cell. Rates are from harmonic transition-state theory with quantum modes and no thermal expansion, times Skodje and Truhlar's tunnelling factor for a parabolic barrier. A prefactor is one saddle's rate divided by exp(−barrier/kT), so it includes the zero-point energy, which the barrier leaves out. Every method's rate has r²SCAN's prefactor, in which any other mode within 15 cm⁻¹ of zero counts as 15. The modes are the whole cell's, at the search's settings. A site's share of the time includes its vibrations' free energy, and a rate from the lowest site counts only for that site's share. Only the sites and saddles that matter most were converged at 540 eV, and have their own hybrids and modes. The rest keep the search's energies, moved as those moved on average, though a hybrid can reorder them by a few tenths of an eV. A linear fit of ours, of the hybrids' energies to interatomic distances, then picked any further minima of charge +2 that a hybrid might put under the lowest, and up to three of those were converged too. One was passed over if it lay in another relaxed film, or if its own or a neighbour's undoing showed a gain in r²SCAN, or by that fit one of over half its depth in a hybrid. No value is the fit's. It also picked saddles to converge, where their assumed heights made a hybrid's way across seem too low or too high. A step's free energy is never taken as lower than that of either end. Where unconverged minima more than halved D in that way, the weightiest were converged too. A missed hop would make D too low, and a missed deeper site too high. A real film also has rarer and deeper sites than one cell, and other defects that trap, so fewer defects should move more slowly there. A formation energy has the Fermi level at the same method's conduction edge, with the atoms at rest, counts O from ½O₂ and H from ½H₂, and has Kumagai and Oba's correction for a charge's images, as the mean over the cell's converged structures at that charge. The level is the Fermi level at which the lowest forms that were found at the two charges tie, wherever they lie in the cell. It's counted from that edge, so one in the gap is negative. D is the vacancy's, as the net flow of O that it carries, and not a tracer's. D at the edge is for the Fermi level at the conduction edge, if the ionised vacancy freely becomes the cell's lowest neutral one, which is assumed not to move. That one's hops would raise it, and a lower neutral form would lower it. It leaves out the charge +1, and the change in vibrations between those two. In, Ga and Zn count as bonded to O within 2.65, 2.35 and 2.5 Å, and to H within 2.45, 2.2 and 2.25. A bond to O is broken or made if it passes that by 0.15 Å on both sides.", "film's_making": "The film is modelled by 7 cubic, periodic and stoichiometric cells of 177 atoms, with no surface and no hydrogen of their own. A learned potential cooled each from a melt, at 30 K/ps from 1,900 to 700 K, at no pressure. Most compositions were cooled more slowly, but those like this one then tend to crystallise. 1 more of this film's cells was dropped for beginning to crystallise. r²SCAN relaxed the cells to zero pressure, though a cube keeps a shear stress of about 1 GPa, and aged them: it put a vacancy (neutral, and +2) or a proton at each O, or a hydride beside each metal atom, relaxed, undid that and relaxed again, and kept any form that was over 0.04 eV lower with no O–O or metal–metal bond. A wider search can still find lower ones. A sputtered or ALD film isn't made so, and its structure may differ.", "known_errors": "An ionised vacancy's change fills much of so small a cell, so one cell's figures are rough. In six cells of different compositions, r²SCAN's search went on with more starts at every O, about 65% more hops and a longer anneal at 1,000 K. That found a lower way across in three, by 0.10 to 0.32 eV, and moved the barrier by 0.13 eV (root mean square; 9%) and D at 300 °C by 0.9 of a decade. In 12 cells the lowest site and the two weightiest saddles were converged again in a cell eight times as large, in r²SCAN at the lower cutoff and with no new search. The heights of 19 saddles moved by 0.27 eV (root mean square; 19% of the mean barrier), and by up to 0.8, while 5 didn't converge. None of those cells was of lowered density. A minimum that is nearer to several relaxed films than to the first takes the greatest of their gains, which may be too much. At the search's own sites every method takes r²SCAN's gain, which the lowest has in about a third of the cells. Some of a site's depth in a hybrid may be a gain of the film's that r²SCAN lacks. The remaining tests were of single hops in such films. At the full cutoff and with opposite finite differences, 12 hops' r²SCAN prefactors moved by 0.08 of a decade (root mean square; 20%), but the harmonic approximation itself wasn't tested. At the same structures, 31 r²SCAN barriers differed in VASP by 0.05 eV (root mean square; 6%). Against the RPA at the same structures, 36 barriers of defects with H were on average 12% lower in r²SCAN, and 7 to 8% in HSE06 and DD-PBE0, while HISS's scattered by 12%. For 24 of bare vacancies, the root mean square difference was 5% in HSE06 and DD-PBE0, 10% in r²SCAN and 14% in HISS.", "lab_check": "We found no measured barrier or rate that is known to be this defect's, so these values are unchecked. Models of films' anneals and transistors' drift that were built on like calculations have missed their tests against measurements.", "cell": {"name": "cell 7", "atoms": "In60 Ga6 Zn6 O105", "side_Å": 13.43, "film's_density_g/cm³": 6.57, "defects_per_cm³": "4e+20"}, "search": "707 relaxations and 630 tried hops gave 439 minima and 257 saddles that were kept. Of those, 7 sites and 20 tops were converged at 540 eV and kept, which in r²SCAN at 300 °C have 93% of the defect's time and 41% of the resistance. The main ones are given.", "lowest_sites": [{"site": "O 175 (In2Ga)", "film's_change": {"furthest_move": "O by 1.46 Å", "move_over_0.5_Å": "5 O and 1 Zn", "bonds_broken": "4 In–O and 1 Zn–O", "bonds_made": "4 In–O and 1 Zn–O"}, "over_the_lowest_eV": {"r²SCAN": 0.0, "HSE06": 0.08, "DD-PBE0": 0.09, "HISS": 0.21, "HSE06, relaxed": 0.05}, "share_of_the_defect's_time_in_r²SCAN": {"100 °C": "72%", "400 °C": "48%"}}, {"site": "O 175 (In2Ga)", "film's_change": {"furthest_move": "O by 1.50 Å", "move_over_0.5_Å": "18 O, 3 In and 1 Ga", "bonds_broken": "11 In–O, 1 Ga–O and 2 Zn–O", "bonds_made": "9 In–O and 1 Ga–O"}, "over_the_lowest_eV": {"r²SCAN": 0.03, "HSE06": 0.0, "DD-PBE0": 0.0, "HISS": 0.0, "HSE06, relaxed": 0.0}, "share_of_the_defect's_time_in_r²SCAN": {"100 °C": "16%", "400 °C": "22%"}}], "lowest_way_across_in_r²SCAN": {"steps": 17}, "long-range_barrier_eV": {"r²SCAN": 1.15, "HSE06": 1.1, "DD-PBE0": 1.11, "HISS": 1.33, "HSE06, relaxed": 1.11}, "its_range_across_methods": {"eV": 0.23, "percent_of_their_mean": 20}, "that_barrier_plus_the_lowest_site's_formation_energy_eV": {"r²SCAN": 2.29, "HSE06, relaxed": 2.54}, "plainly_relaxed_vacancies_over_the_lowest_site_in_r²SCAN_eV": {"least": 0.18, "median": 1.59}, "level_(+2/0)_between_the_lowest_forms,_from_the_conduction_edge_eV": {"r²SCAN": 0.69, "HSE06": 0.41, "DD-PBE0": 0.11, "HISS": 0.04, "HSE06, relaxed": 0.31}, "diffusivity": {"100 °C": {"log10_of_D_in_cm²/s": {"r²SCAN": -17.9, "HSE06": -17.5, "DD-PBE0": -17.7, "HISS": -19.5, "HSE06, relaxed": -17.3}, "range_in_decades": 2.1, "log10_of_D_at_the_edge": "the same"}, "200 °C": {"log10_of_D_in_cm²/s": {"r²SCAN": -14.6, "HSE06": -14.3, "DD-PBE0": -14.5, "HISS": -15.6, "HSE06, relaxed": -14.2}, "range_in_decades": 1.4, "log10_of_D_at_the_edge": {"r²SCAN": -14.6, "HSE06": -14.3, "DD-PBE0": -14.5, "HISS": -15.7, "HSE06, relaxed": -14.2}}, "300 °C": {"log10_of_D_in_cm²/s": {"r²SCAN": -12.4, "HSE06": -12.3, "DD-PBE0": -12.5, "HSE06, relaxed": -12.2}, "range_in_decades": 1.0, "log10_of_D_at_the_edge": "the same"}, "400 °C": {"log10_of_D_in_cm²/s": {"r²SCAN": -11.0, "HSE06": -10.9, "DD-PBE0": -11.0, "HISS": -11.6, "HSE06, relaxed": -10.8}, "range_in_decades": 0.8, "log10_of_D_at_the_edge": {"r²SCAN": -11.0, "HSE06": -10.9, "DD-PBE0": -11.0, "HISS": -11.7, "HSE06, relaxed": -10.8}}}, "Arrhenius_fit_of_D": {"activation_energy_eV": {"r²SCAN": 1.14, "HSE06": 1.1, "DD-PBE0": 1.11, "HISS": 1.31, "HSE06, relaxed": 1.09}, "log10_of_D0_in_cm²/s": {"r²SCAN": -2.4, "HSE06": -2.6, "DD-PBE0": -2.7, "HISS": -1.8, "HSE06, relaxed": -2.7}}, "notes": ["The defect was undone at 55 minima of charge +2, and gains of up to 1.63 eV were added back at 92 of all 439.", "In the search's r²SCAN a refused minimum lay 0.24 eV (21% of the long-range barrier) under the lowest site, in a film that had relaxed for good, with the gain that was then known added back. It wasn't kept, as its own or a neighbouring minimum's test found a still lower film, though it may not have taken all that gain.", "In the search's r²SCAN a refused minimum lay 0.12 eV (10% of the long-range barrier) under the lowest site, in a film that had relaxed for good, with the gain that was then known added back. It wasn't kept, as its own or a neighbouring minimum's test found a still lower film, though it may not have taken all that gain.", "In r²SCAN the barrier rests on a top that has only the search's energy, moved as the others' were.", "At 3 of the converged sites and tops the run in relaxed HSE06 failed or moved away, so the HSE06 single point stands in, plus the others' mean change on relaxing.", "At 1 of the sites and tops that matter the run at the full cutoff failed or moved away, so the search's energy stands in."], "run_times": ["rough r²SCAN relaxations of a search, in our DFT code, 40 runs (177 atoms): 43 to 1,354 s each on 8 vCPUs (AMD EPYC, Intel Xeon).", "rough r²SCAN searches for saddles, from guesses or nudged elastic bands, with their descents, in our DFT code, 210 runs (176 atoms): 35 to 211 s each on one H200.", "rough r²SCAN relaxations of a search, in our DFT code, 177 runs (177 atoms): 8 to 46 s each on one H200.", "rough r²SCAN nudged elastic bands with twice the images, and their saddles and descents, in our DFT code, 4 runs (176 atoms): 55 to 108 s each on one H200.", "rough r²SCAN relaxations of a search, in our DFT code, 28 runs (177 atoms): 106 to 1,600 s each on 4 vCPUs (AMD EPYC, Intel Xeon).", "r²SCAN relaxation and single point, in our DFT code, 7 runs (176 atoms): 12 to 20 s each on one H200.", "single points in HSE06, DD-PBE0, HISS, with the search for lower states, in our DFT code, 17 runs (176 atoms): 40 to 59 s each on one H200.", "HSE06 relaxation and single point, in our DFT code, 7 runs (176 atoms): 22 to 34 s each on one H200.", "the whole cell's rough r²SCAN force constants, by finite differences, in our DFT code, 18 runs (176 atoms): 137 to 211 s each on one H200.", "r²SCAN saddle search and single point, in our DFT code, 10 runs (176 atoms): 13 to 23 s each on one H200.", "HSE06 saddle search and single point, in our DFT code, 10 runs (176 atoms): 31 to 47 s each on one H200.", "the molecule O₂ in each method, in our DFT code (2 atoms): 82 s on one H200.", "r²SCAN relaxation and single point, in our DFT code, 3 runs (176 atoms): 311 to 639 s each on 8 vCPUs (Intel Xeon).", "single points in HSE06, DD-PBE0, HISS, with the search for lower states, in our DFT code, 9 runs (176 atoms): 42 to 53 s each on one H100.", "HSE06 relaxation and single point, in our DFT code, 3 runs (176 atoms): 25 to 30 s each on one H100.", "r²SCAN saddle search and single point, in our DFT code, 6 runs (176 atoms): 251 to 368 s each on 8 vCPUs (AMD EPYC, Intel Xeon).", "HSE06 saddle search and single point, in our DFT code, 6 runs (176 atoms): 32 to 54 s each on one H100.", "the whole cell's rough r²SCAN force constants, by finite differences, in our DFT code, 6 runs (176 atoms): 156 to 177 s each on one H100."]}